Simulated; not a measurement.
{"material": "Pnnm Pd₂B(110) on R-3m CuRhO₂(10-14)", "family": "metals on semiconductors and insulators", "design": {"substrate": "CuRhO2", "film": "Pd2B", "fit": 1}, "method": "One abrupt interface between two stoichiometric slabs in vacuum, at 0 K, with the film strained to the substrate. Indices are on the axes of each space group's standard setting. Each crystal was relaxed beforehand in r²SCAN+rVV10 in VASP. The learned potential PET-MAD ranked its faces and endings, and with D3 chose the arrangement, and but for magnetic metals and some other magnets set the film's thinning and inner displacements and each slab's far face, which DFT holds as they are. r²SCAN+rVV10 in our DFT code (PAW, 480 eV, dipole correction) relaxed up to 6 Å on each side of the interface, and the same atoms of each slab alone, for up to three pairs of endings. The values are those of the pair with the highest work of separation less the cost of its two cuts, which is the potential's less what the bare slabs gain in DFT. That pair's bare substrate is then looked up in a table, made once beforehand, of the slabs that this library's calculations relaxed for the same cut of that face. The lowest in the same cell and on the same k-mesh is taken, unless one on another mesh, or in a smaller cell that tiles this one, is clearly lower. Any with more paired anions is passed over. The table's slab is run as it stands, in this cell and on this k-mesh, and here it's 0.37 J/m² lower than the search's own. So the work of separation, the substrate's bare levels and the dipole are that slab's. The bare film is the search's own, and may not be its lowest. The field that carries the joined cell's band edges to the interface is still fitted with the search's own slab. Band edges are those of the unstrained bulk crystals in HSE06, plus any spin–orbit shift, lined up by the atoms' potentials in each slab's middle, and followed to the interface along any field there. The spin–orbit shifts of CuRhO₂ are from r²SCAN in VASP.", "check_against_measurements": {"summary": "The barriers were compared with published measurements on 249 pairs, whatever face was measured and with a pair's two barriers related by its measured gap, and were 0.45 eV off for electrons and 0.53 for holes (root mean square), with the largest misses on wide gaps. Their differences between two substrates under one metal beat predicting none, though for electrons only narrowly without the gaps of over 5 eV, but those between two metals on one substrate didn't: they were 0.44 eV off against 0.38, though 70% of those measured at 0.2 eV or more had the right sign. The works were compared with those of 62 pairs, mostly from liquid drops on ceramics or glass and then raised by 28% (the median by which the solid metals' calculated surface energies exceed their liquids' measured surface tensions), and were 0.76 J/m² too high on average, most of all on nitrides, SiC and diamond, and their differences were worse than predicting none (1.04 against 0.54 J/m²). The dipole is unchecked. Where two metals' barriers were calculated to differ by 0.65 eV or more, the measured difference was typically a third of that, so a ranking of metals is the calculation's, and may not hold in real contacts. The 25 electron barriers that were calculated at 0.6 eV or less, with 1.5 eV or more for holes, were 0.5 eV too low on average. About a fifth of the library was added after this comparison: most of its magnets, ordered alloys and semimetals, every crystal of over 24 atoms, and those with Pr, Nd or a noble gas. Eleven electron barriers with those metals, seven of them Cr's, were then 0.77 eV off, or 0.43 without Cr on BN, which was 2.2 eV too low. Three more were stopped unfinished.", "properties": {"electron barrier": {"bar": "missed, with an error in a change of substrate of 0.63 eV, against a bar of 0.40 and 1.31 for predicting no change", "least_change_taken_as_resolved": "0.65 eV"}, "hole barrier": {"bar": "missed, with an error in a change of substrate of 0.80 eV, against a bar of 0.40 and 1.71 for predicting no change", "least_change_taken_as_resolved": "0.8 eV"}}, "failed": {"a barrier's change between two metals on one substrate": "an error of 0.44 eV, against a bar of 0.40 and 0.38 for predicting no change", "work of separation": "an error in a change of 1.04 J/m², against a bar of 0.45 and 0.54 for predicting no change"}}, "known_limit": "Against measurements of liquid metals on crystals with a gap, this method's works of separation did worse than predicting no change. They are those of ideal, clean faces, and can be many times the measured ones, above all on diamond, SiC and nitrides. Our DFT code often warns that a k-mesh, which is shifted off Γ, lacks the crystal's symmetry. For 107 bulk crystals with that warning, the HSE06 gaps were within 0.1 eV of VASP's. Its effect on the slabs is untested.", "warnings": ["Nothing tests how far the two crystals would react in time, or whether this interface could be grown. Other faces, endings or oxygen contents can give very different values."], "caution": "Some of these results are doubtful; see the notes after them.", "substrate": {"formula": "CuRhO2", "space_group": "R-3m", "lattice_lengths_A": [3.072, 3.072, 17.074], "face": "(10-14)", "cells_in_the_ending": 1, "outer_planes_before_relaxing": "O, CuRh at 1.3 Å, O at 2.3 Å, O at 2.6 Å", "on_the_relaxed_bare_face": "each element's outermost atom lies at a depth of 0.0 Å for O, 0.8 Å for Cu and 1.0 Å for Rh", "hse06_gap_eV": 2.27, "r2scan_rvv10_gap_without_spin_orbit_coupling_eV": 1.0, "spin_orbit_coupling_included": true, "bare_ionisation_energy_eV": 6.86, "bare_electron_affinity_eV": 4.59}, "film": {"formula": "Pd2B", "space_group": "Pnnm", "lattice_lengths_A": [4.702, 5.133, 3.137], "face": "(110)", "cells_in_the_ending": 1, "outer_planes_before_relaxing": "Pd, Pd at 1.1 Å, B₂ at 1.4 Å, Pd at 1.7 Å", "on_the_relaxed_bare_face": "each element's outermost atom lies at a depth of 0.0 Å for Pd and 1.3 Å for B", "note": "The lattice lengths are the unstrained crystal's, and the bare levels the strained film's.", "bare_work_function_eV": 4.4}, "fit": "1 cell of Pd₂B(110) on 1 of CuRhO₂(10-14), with [001] along [1-210], in 20.6 Å² and 64 atoms; the film is strained by −2.1% and −3.6% in the plane and +2.7% along its normal", "values": {"electron_barrier_eV": 1.34, "hole_barrier_eV": 0.93, "work_of_separation_J_per_m2": 3.03, "shortest_distance_across_A": 1.34, "interface_dipole_eV": -1.53}, "standard_errors": {}, "definitions": {"electron_barrier_eV": "The substrate's conduction edge less the Fermi level.", "hole_barrier_eV": "The Fermi level less the substrate's valence edge.", "work_of_separation_J_per_m2": "The energy to part the interface into two relaxed slabs, with the film still strained.", "shortest_distance_across_A": "The shortest distance between an atom of the substrate and one of the film.", "interface_dipole_eV": "How far joining raises the film's levels against the substrate's, from where a common vacuum level puts them."}, "search": ["the learned potential PET-MAD, with D3's dispersion, relaxed 32 placings, and has a work of separation of 3.33 J/m² for this one, against its own bare slabs", "CuRhO₂ ends, before relaxing and in one cell of its face, in O, CuRh at 1.3 Å, O at 2.3 Å, O at 2.6 Å", "Pd₂B ends, before relaxing and in one cell of its face, in Pd, Pd at 1.1 Å, B₂ at 1.4 Å, Pd at 1.7 Å"], "other_endings": [], "bonding": "shortest distance across 1.34 Å (B–O, the film's atom first); contacts within 1.17 times their covalent radii and 0.7 Å of both atoms' shortest: B–O 4.9 per nm² at 1.34 Å, Pd–Cu 14.6 per nm² at 2.62–3.16 Å, Pd–Rh 9.7 per nm² at 2.96 Å", "structure": {"cell_A": [[3.072, 0.0, 0.0], [0.0, 6.706, 0.0], [0.0, 0.0, 50.4]], "symbols": "O Cu Rh O O Cu Rh O O Cu Rh O O Cu Rh O O Cu Rh O O Cu Rh O O Cu Rh O O Cu Rh O O Cu Rh O O Cu Rh O Pd Pd B B Pd Pd Pd Pd B B Pd Pd Pd Pd B B Pd Pd Pd Pd B B Pd Pd", "substrate_atoms": 40, "positions_from_the_learned_potential_A": [[3.07, 3.31, 7.05], [1.53, 1.1, 8.74], [1.53, 3.41, 8.14], [1.54, 6.05, 9.17], [3.07, 3.78, 9.48], [3.07, 2.24, 10.49], [3.07, 5.55, 10.35], [3.07, 0.63, 11.38], [1.54, 5.11, 11.67], [1.54, 3.56, 12.64], [1.54, 0.21, 12.64], [1.54, 2.01, 13.6], [3.07, 6.52, 13.93], [0.0, 4.97, 14.89], [0.0, 1.62, 14.89], [0.0, 3.42, 15.86], [1.54, 1.22, 16.18], [1.54, 6.38, 17.15], [1.54, 3.02, 17.15], [1.54, 4.83, 18.12], [3.07, 2.63, 18.44], [0.0, 1.08, 19.41], [-0.0, 4.43, 19.41], [0.0, 6.23, 20.38], [1.54, 4.04, 20.7], [1.54, 2.48, 21.67], [1.54, 5.84, 21.67], [1.54, 0.93, 22.63], [3.07, 5.44, 22.96], [3.07, 3.88, 23.88], [0.0, 0.54, 23.92], [0.0, 2.35, 24.87], [1.54, 0.16, 25.22], [1.54, 5.36, 26.24], [1.54, 1.95, 26.17], [1.54, 3.77, 27.12], [0.0, 1.48, 27.41], [0.0, 6.45, 28.22], [0.0, 3.42, 28.39], [1.54, 2.64, 29.49], [1.54, 1.8, 43.35], [3.07, 6.17, 42.53], [1.53, 4.87, 42.11], [0.0, 1.52, 42.05], [0.0, 3.58, 41.66], [1.54, 1.24, 40.6], [1.54, 5.27, 39.92], [0.0, 3.0, 38.88], [1.54, 1.66, 38.5], [0.0, 5.02, 38.51], [0.0, 0.34, 38.13], [1.54, 4.8, 37.08], [1.54, 2.15, 36.38], [0.0, 6.58, 35.37], [1.54, 5.26, 34.96], [0.0, 1.88, 34.94], [0.0, 3.92, 34.64], [1.54, 1.63, 33.55], [1.54, 5.63, 32.85], [0.0, 3.37, 31.9], [1.54, 2.24, 30.77], [0.0, 5.37, 31.4], [3.07, 0.77, 31.2], [1.54, 5.33, 30.0]], "relaxed_positions_A": [[3.07, 3.31, 7.05], [1.53, 1.1, 8.74], [1.53, 3.41, 8.14], [1.54, 6.05, 9.17], [3.07, 3.78, 9.48], [3.07, 2.24, 10.49], [3.07, 5.55, 10.35], [3.07, 0.63, 11.38], [1.54, 5.11, 11.67], [1.54, 3.56, 12.64], [1.54, 0.21, 12.64], [1.54, 2.01, 13.6], [3.07, 6.52, 13.93], [0.0, 4.97, 14.89], [0.0, 1.62, 14.89], [0.0, 3.42, 15.86], [1.54, 1.22, 16.18], [1.54, 6.38, 17.15], [1.54, 3.02, 17.15], [1.54, 4.83, 18.12], [3.07, 2.63, 18.44], [0.0, 1.08, 19.41], [0.0, 4.43, 19.41], [0.0, 6.23, 20.38], [1.54, 4.04, 20.7], [1.54, 2.48, 21.67], [1.54, 5.84, 21.67], [1.54, 0.93, 22.63], [3.07, 5.44, 22.96], [3.07, 3.88, 23.9], [0.0, 0.54, 23.92], [0.0, 2.35, 24.88], [1.54, 0.15, 25.21], [1.54, 5.34, 26.21], [1.54, 1.93, 26.17], [1.54, 3.75, 27.1], [0.0, 1.47, 27.43], [0.0, 6.42, 28.23], [0.0, 3.41, 28.37], [1.54, 2.64, 29.49], [1.54, 1.79, 43.36], [3.07, 6.16, 42.54], [1.53, 4.85, 42.12], [0.0, 1.5, 42.06], [-0.0, 3.57, 41.67], [1.54, 1.22, 40.61], [1.54, 5.26, 39.94], [-0.0, 2.98, 38.89], [1.53, 1.65, 38.51], [-0.0, 5.01, 38.52], [0.0, 0.32, 38.14], [1.54, 4.79, 37.09], [1.54, 2.14, 36.4], [0.0, 6.59, 35.36], [1.54, 5.27, 34.97], [0.0, 1.89, 34.93], [0.0, 3.93, 34.66], [1.54, 1.7, 33.54], [1.54, 5.69, 32.88], [0.0, 3.41, 31.9], [1.54, 2.3, 30.78], [0.0, 5.43, 31.42], [3.07, 0.81, 31.2], [1.54, 5.3, 30.04]], "largest_force_eV_per_A": 0.017}, "notes_on_the_results": {"warnings": ["Alone, the slab of CuRhO₂ carries a field, by which its bare levels were moved 0.13 eV.", "Alone, the slab of CuRhO₂ has states deep in its gap, as a face that isn't fully reconstructed does. Its bare levels, the dipole and the work may therefore be far from a real surface's, and so may the line-up where the crystals hardly bond.", "Alone, the slab of CuRhO₂ has rearranged, moving an atom of O by 2.4 Å. Its bare levels are that slab's, and the work is measured against it.", "The method joins the film to the table's slab again only where under 0.5 J/m² of work is left, so this joined cell is the search's own, and may not be the lowest. A lower one would have a higher work, and could have another line-up and dipole.", "The comparison with measurements had each search's own bare slabs and joined cell, so it doesn't test a work that is found this way."]}, "run_times": ["structure search with the learned potential PET-MAD and D3 (64 atoms): 209 s on 16 vCPUs (AMD EPYC).", "r²SCAN+rVV10 potentials and edges of a bulk crystal in our DFT code (4 atoms): 7 s on 16 vCPUs (AMD EPYC).", "HSE06 band edges of a bulk crystal in our DFT code (4 atoms): 7 s on 16 vCPUs (AMD EPYC).", "r²SCAN+rVV10 relaxation of a slab in our DFT code, 3 runs (24 to 64 atoms): 60 to 215 s each on 16 vCPUs (AMD EPYC).", "r²SCAN+rVV10 single point of a slab in our DFT code, 3 runs (24 to 64 atoms): 32 to 167 s each on 16 vCPUs (AMD EPYC).", "r²SCAN+rVV10 single point of the table's slab in our DFT code (40 atoms): 213 s on 16 vCPUs (Intel Xeon).", "HSE06 band edges of CuRhO₂, at listed points and over the zone, in our DFT code (4 atoms): 11 s on 16 vCPUs (AMD EPYC)."]}